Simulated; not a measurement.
{"property": "segregation of a dopant, solute or vacancy to a planar fault", "host": "ZnS", "host_structure": "zinc-blende", "fault": "intrinsic stacking fault on (1 1 1)", "guest": "Mn on a site of Zn, neutral", "series": ["Guests on sites of Zn at the intrinsic stacking fault on (1 1 1) in zinc-blende ZnS"], "definition": "A segregation energy is that of the cell with the guest at a site, less that with it at the reference, 12.1 Å from the fault's middle. A negative one means that the fault binds the guest. The record is for this charge alone, which needn't be the stable one.", "method": "r²SCAN, with plane waves and PAW, in a fixed periodic cell of 192 sites, in which the faults lie 25 Å apart and the guest 13.2 Å from its images. The learned potential PET-MAD, which knows no charge, relaxed 24 starts, with the guest or its neighbours pushed off each site. r²SCAN relaxed every atom, from each ideal site, shaken and without symmetry. The plane waves faded out smoothly about a cutoff of 480 eV, with Gaussian smearing of 0.01 eV, and energies are taken to zero width. The k-mesh was 2×2×1, shifted off Γ. The DFT code's search for lower electronic states ran on each final structure, and included magnetic ones. HSE06 and PBEsol repeated the main sites as single points on r²SCAN's structures, at 360 and 360 eV. The structures were scaled by 0.994 for PBEsol, which brings the pure host to that functional's own volume. There is no spin–orbit coupling, and no vibration or temperature. Neighbours are listed out to 2.85 Å, or to 1.22 times the nearest one's distance if that is more.", "known_errors": "No segregation energy has been checked against a measurement. Wider or longer cells moved ten guests' energies by 0.003 eV (3%) on average, and at most by 0.019. A search with about three times the starts, and harder shakes, changed one of 32 cases drawn at random by over 0.01 eV: an interstitial H, by 0.08. None of those guests had a lone pair.", "segregation_energy_on_the_site_nearest_the_fault's_middle_eV": {"r2SCAN": -0.014, "HSE06": -0.016, "PBEsol": -0.01}, "agreement": "A method is within 0.01 of zero, so the sign is unsure. They span 0.006, or 45% of their mean size.", "sites": [{"height_ang": 0.39, "segregation_energy_eV": {"r2SCAN": -0.014, "HSE06": -0.016, "PBEsol": -0.01}, "r2SCAN": {"without_the_guest": {"stacking": "hexagonal", "neighbours_ang": "4 S at 2.337", "bader_charge_e": 0.98}, "neighbours_ang": "4 S at 2.397", "move_off_the_site_ang": 0.0, "bader_charge_e": 1.23, "moment_muB": 4.45, "gap_on_a_mesh_that_misses_the_band_edges_eV": 3.16}}, {"height_ang": -2.73, "segregation_energy_eV": {"r2SCAN": -0.01, "HSE06": -0.009, "PBEsol": -0.009}, "r2SCAN": {"without_the_guest": {"stacking": "hexagonal", "neighbours_ang": "4 S at 2.337", "bader_charge_e": 0.97}, "neighbours_ang": "4 S at 2.395", "move_off_the_site_ang": 0.0, "bader_charge_e": 1.23, "moment_muB": 4.45, "gap_on_a_mesh_that_misses_the_band_edges_eV": 3.16}}, {"height_ang": 3.51, "segregation_energy_eV": {"r2SCAN": -0.005}, "r2SCAN": {"without_the_guest": {"stacking": "cubic", "neighbours_ang": "4 S at 2.334", "bader_charge_e": 0.97}, "neighbours_ang": "4 S at 2.396", "move_off_the_site_ang": 0.01, "bader_charge_e": 1.23, "moment_muB": 4.45, "gap_on_a_mesh_that_misses_the_band_edges_eV": 3.15}}, {"height_ang": -5.85, "segregation_energy_eV": {"r2SCAN": -0.001}, "r2SCAN": {"without_the_guest": {"stacking": "cubic", "neighbours_ang": "4 S at 2.334", "bader_charge_e": 0.97}, "neighbours_ang": "4 S at 2.393", "move_off_the_site_ang": 0.0, "bader_charge_e": 1.23, "moment_muB": 4.44, "gap_on_a_mesh_that_misses_the_band_edges_eV": 3.16}}, {"height_ang": 9.73, "segregation_energy_eV": {"r2SCAN": 0.0}, "r2SCAN": {"without_the_guest": {"stacking": "cubic", "neighbours_ang": "4 S at 2.334", "bader_charge_e": 0.97}, "neighbours_ang": "4 S at 2.393", "move_off_the_site_ang": 0.0, "bader_charge_e": 1.23, "moment_muB": 4.44, "gap_on_a_mesh_that_misses_the_band_edges_eV": 3.16}}, {"height_ang": -12.07, "role": "the reference", "stands_at_eV": 0.0, "r2SCAN": {"without_the_guest": {"stacking": "cubic", "neighbours_ang": "4 S at 2.334", "bader_charge_e": 0.97}, "neighbours_ang": "4 S at 2.393", "move_off_the_site_ang": 0.0, "bader_charge_e": 1.23, "moment_muB": 4.44, "gap_on_a_mesh_that_misses_the_band_edges_eV": 3.17}}], "change_in_the_fault's_energy_for_each_percent_of_those_sites_mJ_per_m2": {"about": "It's an estimate for dilute guests spread at random, with no segregation. One part sums the energies on the 4 atomic planes of Zn nearest the fault, and is uncertain by about 0.3, from the reference alone. The other is from the fault's own stress, as each per cent changes the lattice by +0.036%, taken as alike along all axes.", "r2SCAN": -0.3, "its_parts": {"from_the_sites": -0.4, "from_the_lattice": 0.1}}, "relaxation_volume_at_the_reference_from_the_cell's_pressure_r2SCAN_ang3": 4.2, "clean_fault_r2SCAN": {"energy_mJ_per_m2": 12.4, "expansion_along_the_normal_ang": 0.019, "volume_for_each_site_ang3": 19.59}, "perfect_crystal_r2SCAN": {"space_group": "F-43m (216)", "unstrained_cell_to_which_the_indices_refer": {"a_ang": 5.39, "b_ang": 5.39, "c_ang": 5.39, "alpha": 90.0, "beta": 90.0, "gamma": 90.0}, "bulk_modulus_at_fixed_shape_and_sites_GPa": 79, "unstrained_gap_eV": 2.71}, "structures_r2SCAN": {"about": "The atoms are those nearest the guest, in Å from it, with z along the fault's normal.", "cell_ang": [[11.435, -6.602, 0.0], [0.0, 13.203, 0.0], [0.0, 0.0, 24.915]], "at_a_height_of_0.39_ang": ["Mn 0.000 0.000 0.000", "S -1.957 -1.130 -0.800", "S 0.000 2.259 -0.800", "S 1.957 -1.130 -0.801", "S 0.000 0.000 2.398", "Zn 1.913 3.319 0.005", "Zn 3.831 -0.003 0.005", "Zn -1.918 -3.316 0.005", "Zn 1.918 -3.316 0.005", "Zn -3.831 -0.003 0.004", "Zn -1.913 3.319 0.005", "Zn -1.918 -1.107 -3.134", "Zn 0.000 2.214 -3.134", "Zn 1.918 -1.107 -3.134", "Zn -1.914 -1.105 3.139", "Zn 0.000 2.210 3.138", "Zn 1.914 -1.105 3.139", "S 0.000 0.000 -3.893"], "at_the_reference": ["Mn 0.000 0.000 0.000", "S 1.953 1.128 -0.800", "S 0.000 -2.256 -0.800", "S 0.000 0.000 2.394", "S -1.954 1.128 -0.800", "Zn 1.916 3.316 -0.002", "Zn 3.830 0.002 -0.002", "Zn -1.913 -3.318 -0.002", "Zn 1.913 -3.318 -0.002", "Zn -3.830 0.002 -0.002", "Zn -1.917 3.316 -0.002", "Zn -1.915 -1.106 3.129", "Zn 1.915 -1.105 3.129", "Zn 0.000 2.211 3.129", "Zn 1.917 1.107 -3.131", "Zn 0.000 -2.213 -3.131", "Zn -1.917 1.107 -3.131"]}, "run_times": ["r²SCAN relaxation of the perfect crystal, in the DFT code (2 atoms): 7 s on 8 vCPUs (AMD EPYC).", "r²SCAN relaxation of a fault, with single points of it and of the perfect crystal, in the DFT code (16 atoms): 29 s on 16 vCPUs (AMD EPYC).", "a search of a guest's sites and forms on the learned potential PET-MAD (192 atoms): 121 s on 16 vCPUs (AMD EPYC).", "r²SCAN runs of the wide cell without a guest, in the DFT code, 2 runs (192 atoms): 27 to 81 s each on 16 vCPUs (AMD EPYC).", "r²SCAN relaxation and single point of a guest at one site, in the DFT code, 6 runs (192 atoms): 835 to 1,628 s each on 16 vCPUs (AMD EPYC, Intel Xeon).", "HSE06 single points on r²SCAN's structures, in the DFT code (192 atoms): 104 s on one H100.", "PBEsol search for the perfect crystal's volume, in the DFT code (2 atoms): 4 s on 8 vCPUs (AMD EPYC).", "PBEsol single points on r²SCAN's structures, in the DFT code, 3 runs (192 atoms): 246 to 290 s each on 16 vCPUs (AMD EPYC 9755, Intel Xeon 6975P-C)."]}